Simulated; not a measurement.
{"reaction": "MoI6 → MoI5 + I", "what": "Loss of I from molybdenum hexaiodide as a radical, in the gas", "about": "Each species is calculated as one uncharged molecule in vacuum, in its lowest form found, whatever its form in a real solid, liquid or vapour. Molecules are chosen to fill series, and some have never been made.", "series": ["Loss of I from MI6 as a radical, in the gas", "Loss of X from MoX6 as a radical, in the gas", "Loss of I from MoIZ5 as a radical, in the gas", "Loss of I from MoIₙ as a radical, in the gas"], "method": {"program": "The DFT code, in Gaussian basis sets, with all electrons and scalar relativity (X2C).", "structures": "Shapes, conformers and spins were searched with the learned potential OrbMol-v2. The lowest few of each spin were then relaxed in PBE0-D3(BJ), which also gave the harmonic vibrations. That used x2c-TZVPPall on C and H, and the energies' basis on other atoms."}, "no_result": "No intact minimum of MoI6 was found: in PBE0-D3(BJ) it rearranged as it relaxed, with 2 I–I bonds formed.", "run_times": ["search over shapes, conformers and spins, with the learned potential OrbMol-v2, 2 runs (6 to 7 atoms): 12 to 17 s each on 4 vCPUs (AMD EPYC, Intel Xeon).", "PBE0-D3(BJ) relaxations and vibrations, in the DFT code, 2 runs (6 to 7 atoms): 5,183 to 6,518 s each on 8 vCPUs (AMD EPYC).", "single points in four functionals, with PBE0's charges and bond orders, in the DFT code (6 atoms): 618 s on 8 vCPUs (AMD EPYC).", "PBE0-D3(BJ) relaxations and vibrations, in the DFT code (1 atoms): 6 s on 4 vCPUs (AMD EPYC).", "single points in four functionals, with PBE0's charges and bond orders, in the DFT code (1 atoms): 7 s on 4 vCPUs (AMD EPYC)."]}